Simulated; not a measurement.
{"formula": "Fr2LiLuI6", "space_group": "Fm-3m", "property": "orbital make-up of the electronic states", "method": {"name": "r²SCAN+rVV10, with Löwdin's projections of the states", "program": "our DFT code", "known_error": "In our tests on 61 crystals, our DFT code and VASP agreed within 0.05 eV on a centre and 1 point on a share nine times in ten, but another choice of orbitals often changes a share by 10 to 60% of itself, and typically moves a centre by 0.1 eV, or by 0.3 for an early metal's d and 0.7 for a metal's p."}, "notes": ["Our DFT code projects the states on free atoms' orbitals, made orthogonal by Löwdin's method, and our own script averages over energy, so counts and shares are approximate.", "A shell's centre is the mean energy of the middle 80% of its filled states, over all its element's atoms, and its marks are the means around their 10% and 90% points. Its count includes its share of the bonds, so a formally empty shell has one too.", "Energies are from the valence-band top, and states are counted down to −12 eV, or −17 for Lu 5d and I 5p. A shell may have gaps between its marks, so its centre is a mean and needn't be a level. Weight in a distant band can pull a mark far out, and the centre too.", "The shares of the highest filled and the lowest empty state are means over any states that are degenerate with them. Those within 0.3 eV can differ, since a flatter band nearby can outweigh that state.", "The rest of the states lies in shells that aren't named, such as most elements' outer s, or in no orbital, as between the atoms. Most metals' empty p shells aren't projected on, so their neighbours' counts and shares take in part of that weight.", "The d shell of Lu is wide enough to take in part of the neighbours' states, so its weight in the filled states can be too high.", "r²SCAN puts Lu's filled 4f levels too high, so their centre is too shallow.", "These states are calculated without spin–orbit coupling, which would split I 5p and Lu 4f.", "The remaining notes are on the crystal's structure and ground state.", "Nearly all the compounds of Fr from which the hull is built are copies of like elements' compounds, so a missing competing phase is likelier than usual.", "The gap of a halide in r²SCAN+rVV10 is typically 25 to 35% too narrow, by our tests.", "With spin–orbit coupling a gap in r²SCAN+rVV10 is usually too narrow, so it needn't be nearer the real one than the gap without."], "values": {"filled_shells": {"Lu 5d": {"electrons_per_atom": 1.9, "centre_eV": null, "lower_mark_eV": null, "upper_mark_eV": -1.2}, "Lu 4f": {"electrons_per_atom": 14.0, "centre_eV": -4.41, "lower_mark_eV": -4.4, "upper_mark_eV": -4.4}, "I 5p": {"electrons_per_atom": 5.5, "centre_eV": -1.35, "lower_mark_eV": -2.7, "upper_mark_eV": -0.4}}, "shares_within_0.3_eV_of_the_valence_band_top_percent": {"I 5p": 99, "the rest": 1}, "shares_within_0.3_eV_of_the_conduction_band_bottom_percent": {"Lu 5d": 76, "I 5p": 10, "the rest": 15}, "shares_of_the_highest_filled_state_percent": {"I 5p": 100}, "shares_of_the_lowest_empty_state_percent": {"Lu 5d": 74, "I 5p": 11, "the rest": 16}}, "structure": {"cell": {"a": 11.821}, "sites": [["Fr", "8c", 0.25, 0.25, 0.25], ["Li", "4a", 0, 0, 0], ["Lu", "4b", 0.5, 0.5, 0.5], ["I", "24e", 0.2502, 0, 0]], "relaxed_in": "r²SCAN+rVV10", "starting_structure": "a guess, made by putting other elements into another crystal's structure, with its cell estimated from like compounds, by learned potentials and a fit to DFT's volumes"}, "ground_state": {"method": "r²SCAN+rVV10", "program": "our DFT code", "energy_above_hull_meV_per_atom": 0, "magnetic_order": "none"}, "notes_on_the_results": {"notes": ["Part of Lu 5d lies far down, among the s bands, which pull its lower mark down to −11.5 eV, and can pull its centre too, which comes out at −2.96 eV, so neither is given as a value."]}, "run_times": {"this_property": ["Our DFT code, r²SCAN+rVV10 single point with density of states (10 atoms, 4×4×4 k-mesh, 8×8×8 k-mesh for the density of states): 19 s on 16 vCPUs (Intel Xeon)."]}}